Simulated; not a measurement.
{"title": "Ordered monolayers of R–SH (R = 1H,1H,2H,2H-perfluorohexyl) on bare W(110)", "method": "Plane-wave PAW DFT in VASP 6.6.1, at 0 K with no vibrations. rev-vdW-DF2 relaxed the structures, and r²SCAN+rVV10, optB88-vdW and BEEF-vdW are single points on those. The three vdW-DFs use VASP's recommended PAW datasets at 500 eV, and r²SCAN+rVV10 harder ones at 600 eV. The single points have real-space projectors, a dipole correction and on a metal a finer mesh of k-points than the relaxations. Smearing is Gaussian, of 0.15 eV on a metal and otherwise 0.03, and energies are extrapolated to none. At each density, rigid molecules with extended chains were packed from random starts, the learned potential PET-MAD-S with D3 relaxed and varied the best of those, and DFT relaxed the lowest few. The free molecule is the lowest of up to four conformers, with its chain extended.", "known_errors": "This kind of calculation missed our marks against measured monolayers, each of which was compared at its measured density, or else at the one with the lowest energy per molecule. For 33 layers the change of work function was off by 0.5 to 0.6 eV (69 to 87%, by the functional), mostly too negative, which is about as poor as guessing one value. Only 8 of those were measured from a clean face, and there rev-vdW-DF2 was off by 0.4 eV (56%). The tilts of 22 were off by 23° (109%), mostly too large. The thicknesses of 13 were off by 18%, and the densities of 18 by 19%, both mostly too small. The energies are unchecked. A second, harder search of 55 random layers found a packing over 0.1 eV lower for 3 of them, by up to 0.3 eV (16%). It moved their changes of work function, which depend strongly on the packing, by about 0.14 eV (12%) on average, and by up to 1.6 eV. Finer k-points moved 16 layers' energies by at most 0.02 eV (0.3% on average). The layer is a perfect crystal with at most three molecules in its cell, on a flat face. So small a cell can space the heads unevenly, which overstates a layer's crowding. A real layer has disordered chains, domains and pinholes, and may rebuild the face, as thiolates do on Cu, Ag and Au by binding adatoms. The search started from the stated form of the head, with acidic protons free to move, so another form may be lower. No barrier to forming the layer, or to its falling apart, was calculated. The energies leave out the entropy that a gas loses on binding, and any solvent, so they don't by themselves say which density forms. ", "face": {"name": "bare W(110)", "made": "The slab was cut from the bulk crystal, with 4 atomic layers. The lowest 2 are held at the bulk's places. It keeps the lattice constants of r²SCAN+rVV10, and was relaxed again in each layer's own cell."}, "molecule": {"formula": "C₆H₅F₉S", "smiles": "SCCC(F)(F)C(F)(F)C(F)(F)C(F)(F)F", "R": "1H,1H,2H,2H-perfluorohexyl"}, "equation": "R–SH → RS* + ½ H₂", "notation": "* marks what is on the face, and a negative energy is downhill from the clean face and the gas. A tilt is from the face's normal, and the thickness runs from the clean face's highest atom to each molecule's highest, both other than H, and is averaged over the cell's molecules. The change of work function is that of the vacuum level over the face, against that under the slab.", "layers": [{"molecules_per_nm²": 3.54, "area_per_molecule_Å²": 28.3, "molecules_in_the_cell": 1, "k_points": "8×8", "energy_of_the_equation_per_molecule_eV": {"rev-vdW-DF2": -2.74, "r²SCAN+rVV10": -3.05, "optB88-vdW": -2.91, "BEEF-vdW": -2.48}, "energy_per_area_in_rev-vdW-DF2_eV_per_nm²": -9.7, "change_of_work_function_eV": {"rev-vdW-DF2": -0.28, "r²SCAN+rVV10": -0.39, "optB88-vdW": -0.22, "BEEF-vdW": -0.16}, "work_function_of_the_clean_slab_eV": {"rev-vdW-DF2": 5.11, "r²SCAN+rVV10": 5.02, "optB88-vdW": 5.06, "BEEF-vdW": 5.06}, "tilt_of_each_tail_degrees": [38], "thickness_Å": 9.7, "gauche_bonds_within_the_cell's_tails": 0, "each_molecule's_bonds_to_the_face_Å": ["S–W 2.39, S–W 2.41, S–W 2.49, S–W 3.23"], "packings_relaxed_with_the_potential": 59, "DFT's_other_packings_above_it_eV_per_molecule": [0.01, 0.01]}, {"molecules_per_nm²": 2.83, "area_per_molecule_Å²": 35.3, "molecules_in_the_cell": 1, "k_points": "6×8", "energy_of_the_equation_per_molecule_eV": {"rev-vdW-DF2": -2.83, "r²SCAN+rVV10": -3.08, "optB88-vdW": -2.97, "BEEF-vdW": -2.59}, "energy_per_area_in_rev-vdW-DF2_eV_per_nm²": -8.0, "change_of_work_function_eV": {"rev-vdW-DF2": -0.23, "r²SCAN+rVV10": -0.34, "optB88-vdW": -0.19, "BEEF-vdW": -0.13}, "work_function_of_the_clean_slab_eV": {"rev-vdW-DF2": 5.11, "r²SCAN+rVV10": 5.03, "optB88-vdW": 5.08, "BEEF-vdW": 5.07}, "tilt_of_each_tail_degrees": [52], "thickness_Å": 8.5, "gauche_bonds_within_the_cell's_tails": 0, "each_molecule's_bonds_to_the_face_Å": ["S–W 2.42, S–W 2.45, S–W 2.45"], "packings_relaxed_with_the_potential": 56, "DFT's_other_packings_above_it_eV_per_molecule": [0.01, 0.06]}, {"molecules_per_nm²": 2.36, "area_per_molecule_Å²": 42.4, "molecules_in_the_cell": 1, "k_points": "5×8", "energy_of_the_equation_per_molecule_eV": {"rev-vdW-DF2": -2.85, "r²SCAN+rVV10": -3.15, "optB88-vdW": -2.99, "BEEF-vdW": -2.58}, "energy_per_area_in_rev-vdW-DF2_eV_per_nm²": -6.7, "change_of_work_function_eV": {"rev-vdW-DF2": -1.06, "r²SCAN+rVV10": -1.18, "optB88-vdW": -1.03, "BEEF-vdW": -0.98}, "work_function_of_the_clean_slab_eV": {"rev-vdW-DF2": 5.07, "r²SCAN+rVV10": 5.01, "optB88-vdW": 5.06, "BEEF-vdW": 5.06}, "tilt_of_each_tail_degrees": [66], "thickness_Å": 7.7, "gauche_bonds_within_the_cell's_tails": 0, "each_molecule's_bonds_to_the_face_Å": ["S–W 2.42, S–W 2.42, S–W 2.46"], "packings_relaxed_with_the_potential": 78, "DFT's_other_packings_above_it_eV_per_molecule": [0.01, 0.06]}], "between_the_densities": {"molecules_per_nm²_with_the_lowest_energy_per_molecule": {"rev-vdW-DF2": 2.36, "r²SCAN+rVV10": 2.36, "optB88-vdW": 2.36, "BEEF-vdW": 2.83}, "one_density_is_within_0.05_eV_of_the_lowest_in_every_method": true, "energy_of_each_added_molecule_eV": {"from 2.36 to 2.83 per nm²": {"rev-vdW-DF2": -2.8, "r²SCAN+rVV10": -2.7, "optB88-vdW": -2.9, "BEEF-vdW": -2.7}, "from 2.83 to 3.54 per nm²": {"rev-vdW-DF2": -2.4, "r²SCAN+rVV10": -2.9, "optB88-vdW": -2.7, "BEEF-vdW": -2.0}}, "note": "An added molecule's energy is a small difference between two layers, which magnifies their errors several times."}, "structure_of_one_layer": {"molecules_per_nm²": 3.54, "cell_Å": [[-5.476, 0.0, 0.0], [-0.913, -5.162, 0.0], [0.0, 0.0, 36.0]], "atoms_Å": ["W -3.65 -1.29 1.00 held", "W -2.74 0.00 3.24 held", "W -2.74 -3.90 5.47", "W -1.84 -2.60 7.68", "W -0.91 -1.29 1.00 held", "W 0.00 0.00 3.24 held", "W -5.46 -3.86 5.48", "W -4.53 -2.62 7.68", "W -2.74 -3.87 1.00 held", "W -1.83 -2.58 3.24 held", "W -0.91 -1.29 5.49", "W 0.05 0.01 7.71", "W -5.48 -3.87 1.00 held", "W -4.56 -2.58 3.24 held", "W -3.65 -1.29 5.50", "W -2.78 0.02 7.73", "S -6.76 -1.04 9.41", "C -6.72 -1.19 11.26", "C -8.11 -1.48 11.82", "C -7.97 -2.20 13.15", "F -7.07 -1.53 13.95", "F -7.46 -3.47 12.94", "C -9.29 -2.35 13.95", "F -9.84 -1.11 14.09", "F -10.14 -3.12 13.17", "C -9.19 -3.02 15.36", "F -8.33 -2.29 16.14", "F -8.71 -4.29 15.21", "C -10.52 -3.12 16.17", "F -10.27 -3.77 17.33", "F -11.01 -1.90 16.46", "F -11.45 -3.83 15.48", "H -6.03 -2.02 11.43", "H -6.30 -0.26 11.64", "H -8.68 -2.14 11.13", "H -8.68 -0.55 11.96"]}, "run_times": ["rev-vdW-DF2 relaxation of a molecule in VASP, with the learned potential PET-MAD-S choosing the steps (21 atoms): 427 s on 32 vCPUs (AMD EPYC).", "single points of a molecule in VASP, in rev-vdW-DF2, optB88-vdW, BEEF-vdW (21 atoms): 1,040 s on 32 vCPUs (AMD EPYC).", "single points of a molecule in VASP, in r²SCAN+rVV10 (21 atoms): 209 s on 32 vCPUs (AMD EPYC).", "rev-vdW-DF2 relaxation of a molecule in VASP, with the learned potential PET-MAD-S choosing the steps (2 atoms): 160 s on 8 vCPUs (AMD EPYC).", "single points of a molecule in VASP, in rev-vdW-DF2, optB88-vdW, BEEF-vdW (2 atoms): 206 s on 8 vCPUs (AMD EPYC).", "single points of a molecule in VASP, in r²SCAN+rVV10 (2 atoms): 183 s on 8 vCPUs (AMD EPYC).", "search over packings with the learned potential PET-MAD-S and D3, 3 runs (36 to 44 atoms): 179 to 228 s each on 16 vCPUs (AMD EPYC, Intel Xeon).", "rev-vdW-DF2 relaxation in VASP, with the learned potential PET-MAD-S choosing the steps, 17 runs (16 to 44 atoms): 703 to 3,965 s each on 16 vCPUs (AMD EPYC, Intel Xeon).", "single points in VASP, in rev-vdW-DF2, optB88-vdW, BEEF-vdW, 10 runs (16 to 44 atoms): 1,374 to 5,200 s each on 16 vCPUs (AMD EPYC, Intel Xeon).", "single points in VASP, in r²SCAN+rVV10, 6 runs (16 to 44 atoms): 2,468 to 6,907 s each on 32 vCPUs (AMD EPYC, Intel Xeon).", "single points in VASP, in rev-vdW-DF2, with spin, 3 runs (36 to 44 atoms): 899 to 1,320 s each on 16 vCPUs (AMD EPYC)."]}